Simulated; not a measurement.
{"formula": "Sc3Al4", "space_group": "Immm", "property": "magnetic ground state among collinear orders", "method": {"name": "r²SCAN", "program": "dft", "known_error": "On metals with no moment on V to Ni or in an f shell in our tests, it told rightly whether a magnet has a net moment or is an antiferromagnet in 4 of 7, gave moments to 7 of 18 that have no magnetic order, and made weak magnets' moments several times too large. Its competing phases and elements may have used any of our builds. Put on one zero, their energies agreed within 0.13 meV per atom in nine of ten, but about one magnetic run in fifty ended in another state."}, "notes": ["The moments are spins alone, and a site's is that within a sphere whose radius is about 0.4 of its atom's shortest bond.", "A label such as Sc1 counts that element's sites, in the structure's order.", "The polarisation is averaged over about 0.1 eV."], "caution": "Some of these results are doubtful; see the notes after them.", "structure": {"cell": {"a": 3.259, "b": 4.387, "c": 18.89}, "sites": [["Sc", "2a", 0, 0, 0], ["Sc", "4j", 0.5, 0, 0.3009], ["Al", "4i", 0, 0, 0.4323], ["Al", "4j", 0.5, 0, 0.1424]], "relaxed_in": "r²SCAN", "starting_structure": "a guess, made by putting other elements into a known structure and scaling its cell"}, "values": {"magnetic_order": "ferromagnetic", "kind_of_order_is_decided_in_this_method": false, "net_moment_μB_per_formula_unit": 0.97, "magnetisation_T": 0.084, "site_moments_μB": {"Sc1": 0.03, "Sc2": 0.25}, "spin_polarisation_at_fermi_level_percent": 20, "list_of_orders": [{"order": "spins opposed in all of the Sc2–Sc2 pairs at 7.52 Å", "energy_meV_per_magnetic_atom": -1.2}, {"order": "parallel spins", "energy_meV_per_magnetic_atom": 0}, {"order": "no moments", "energy_meV_per_magnetic_atom": 23}]}, "ground_state": {"method": "r²SCAN", "program": "dft", "energy_above_hull_meV_per_atom": 35}, "notes_on_the_results": {"notes": ["By their coarse meshes of k-points, the list's energies can be several meV off.", "The magnetic order is undecided, since the lowest states are too close to rank with confidence. One of them has opposed spins and no net moment, and the values are for another. DFT often gives a metal weak moments that the real one lacks, so this one's may not be real.", "No state is clearly lower than this one, of those found from 11 collinear starts. The list's distances and energies, per magnetic atom, are from rougher runs with fewer k-points, on the structure relaxed from parallel spins. With the full k-points, and relaxed only where that promised a gain, the best other state lies 0.9 meV per magnetic atom higher. One rougher run, whose opposed spins are slight within the atomic spheres, ended 3.6 meV per magnetic atom above parallel spins, and isn't counted among the other states. The atoms that count as magnetic here are 2/3 of the Sc."]}}